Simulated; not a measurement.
{"property": "nucleation of a metal on a surface: a small cluster, flat against heaped", "metal": "Au", "atoms": 3, "substrate": "Ir(111)", "series": ["Au clusters on Ir(111), by the number of atoms", "Clusters of 3 atoms on Ir(111), by the metal", "Clusters of 3 Au atoms, by the substrate"], "slab": "The slab was cut from the bulk crystal, and its lowest 32 atoms are held. Its cell has 64 atoms.", "method": "Plane-wave PAW DFT, with a dipole correction, a 3×3 k-mesh and 0.15 eV of Gaussian smearing, from which the energies are extrapolated to none. r²SCAN+rVV10 (cutoff 570 eV) chose the structures. RPBE (420 eV) and PBEsol (420 eV) relaxed those again wherever they give a value, with no wider search. Each of these has its own lattice constant. In the DFT code each final energy had a search for lower electronic states with collinear spins, which doesn't try every magnetic order. There is no spin–orbit, zero-point or thermal term, and no vibrations were calculated. The free atom is in each method's lowest state, which needn't be the real atom's.", "search": "The learned potentials PET-MAD-S v1.6.0 and PET-OMat-S v1.0.0 (with D3) relaxed 200 random, grown and altered starts, and any that split or came within 4.3 Å of its periodic image was dropped. r²SCAN+rVV10 at 450 eV on a 2×2 k-mesh shifted off Γ began to relax 15 of their low structures, and went on with 6, of which 3 had the full settings. A potential also chose some of the relaxations' steps, but every structure here ends on DFT's own forces (at most 0.06 eV/Å, or 0.08 in the other relaxed methods).", "definitions": "A cluster is heaped if an atom sits on top of others, or stands over 1.2 Å above one and clearly further from the slab, so an upright one counts. Any other is called flat, and can be tilted, puckered or even three-dimensional. Either may be a saddle. One under which a bond of the slab has parted counts apart, as reacted. Reactions, alloying and defects weren't searched for. But for their difference, the energies are of the lower of flat and heaped, and a positive binding is a gain.", "known_errors": "This method missed our own marks against measurements. In r²SCAN+rVV10, dimers' binding on metals had a median error of 47% (0.09 eV; always guessing the measured median gives 34%), too strong in 6 of 14, with the right sign in 10 of 11 changes over 0.1 eV. Lone atoms' binding, nearly all on metals, had a median error of 26% (0.53 eV; always guessing the measured median gives 15%), too strong in 21 of 26, with the right sign in 48 of 62 changes over 0.1 eV. Whether the flat cluster of six is the lower gave the observed wetting in 50 of 59 pairs, and wrongly said 'wets' in 9 and 'does not wet' in 0, while guessing that metals alone are wetted gets 50. No nitride, silica or passivated face was among these. A search of twice the effort from another seed, on 25 random pairs of this sort, ended over 0.1 eV lower for 8 of 129 structures and as much higher for 1 (by at most 1.2 eV, or 11% of that one's binding against free atoms). It found 6 forms that the first hadn't, and missed 3. With a denser mesh (and a metal one layer thicker) or a wider sheet, the binding per atom of 12 clusters of four against free atoms moved by at most 0.09 eV (2%). Heaped less flat moved by at most 0.11 eV (10% of its mean size), but for one case whose new search missed the lowest heap, by 2.0 eV.", "energies_eV": {"heaped less flat, for the whole cluster (positive if flat is lower)": {"r²SCAN+rVV10": 0.72, "RPBE": 0.3, "PBEsol": 0.65}, "binding per atom, against lone adatoms": {"r²SCAN+rVV10": 0.14, "RPBE": 0.05, "PBEsol": 0.15}, "binding of the last atom, against a lone adatom": {"r²SCAN+rVV10": 0.25, "RPBE": 0.12, "PBEsol": 0.26}, "energy per atom over the bulk metal": {"r²SCAN+rVV10": 0.23, "RPBE": -0.01, "PBEsol": 0.22}, "binding per atom, against free atoms": {"r²SCAN+rVV10": 3.59, "RPBE": 2.47, "PBEsol": 3.51}}, "agreement_on_the_sign": {"heaped less flat, for the whole cluster (positive if flat is lower)": "all 3 methods agree", "binding per atom, against lone adatoms": "all 3 methods agree"}, "structures_in_r²SCAN+rVV10": {"surface_cell_ang": [[10.84, 0.0], [5.42, 9.39]], "flat": {"shape": "a line", "raised_atoms": 0, "distances_between_neighbours_ang": [2.72, 2.72], "each_atom's_nearest_in_the_slab_ang": ["Ir 2.69, Ir 2.72, Ir 2.72", "Ir 2.72, Ir 2.79, Ir 2.79", "Ir 2.69, Ir 2.72, Ir 2.72"], "heights_over_the_clean_slab's_highest_atom_but_H_ang": [2.2, 2.27, 2.2], "largest_move_of_a_slab_atom_but_H_ang": 0.05, "bader_charge_e": -0.25, "atoms'_Hirshfeld_moments_muB": [0.0, 0.0, 0.0], "moment_of_the_cell_muB": 0.0, "work_function_eV": 4.87, "binding_within_the_cluster_lifted_off_and_frozen_eV": 3.57, "binding_of_that_frozen_cluster_to_the_slab_eV": 7.19, "distance_to_its_periodic_image_ang": 5.4, "atoms_from_its_middle_ang": ["Au 2.72 -0.01 -0.02", "Au 0.00 0.02 0.05", "Au -2.72 -0.01 -0.02"], "nearest_slab_atoms_ang": ["Ir 2.73 1.55 -2.21", "Ir -2.73 1.55 -2.21", "Ir 4.10 -0.86 -2.21", "Ir -4.10 -0.86 -2.21", "Ir -1.36 -0.88 -2.21", "Ir 1.36 -0.88 -2.21", "Ir 0.00 1.55 -2.21"]}, "heaped": {"shape": "planar", "raised_atoms": 1, "distances_between_neighbours_ang": [2.61, 2.61, 2.89], "each_atom's_nearest_in_the_slab_ang": ["Ir 4.51", "Ir 2.66, Ir 2.71, Ir 2.77", "Ir 2.66, Ir 2.71, Ir 2.77"], "heights_over_the_clean_slab's_highest_atom_but_H_ang": [4.35, 2.21, 2.21], "largest_move_of_a_slab_atom_but_H_ang": 0.04, "bader_charge_e": -0.17, "atoms'_Hirshfeld_moments_muB": [0.0, 0.0, 0.0], "moment_of_the_cell_muB": 0.0, "work_function_eV": 5.15, "binding_within_the_cluster_lifted_off_and_frozen_eV": 3.95, "binding_of_that_frozen_cluster_to_the_slab_eV": 6.09, "distance_to_its_periodic_image_ang": 8.0, "atoms_from_its_middle_ang": ["Au 0.19 -0.11 1.43", "Au -0.82 -1.20 -0.71", "Au 0.63 1.31 -0.72"], "nearest_slab_atoms_ang": ["Ir -2.16 -1.92 -2.89", "Ir 0.58 2.83 -2.90", "Ir 1.96 0.45 -2.91", "Ir 0.59 -1.93 -2.91", "Ir -0.82 0.47 -2.92"]}}, "lone_adatom": {"binding_against_the_free_atom_eV": {"r²SCAN+rVV10": 3.45, "RPBE": 2.42, "PBEsol": 3.36}, "in_r²SCAN+rVV10": {"each_atom's_nearest_in_the_slab_ang": ["Ir 2.68, Ir 2.68, Ir 2.68"], "heights_over_the_clean_slab's_highest_atom_but_H_ang": [2.16], "largest_move_of_a_slab_atom_but_H_ang": 0.04, "bader_charge_e": -0.07, "atoms'_Hirshfeld_moments_muB": [0.0], "moment_of_the_cell_muB": 0.0, "work_function_eV": 5.13}}, "free_atom's_unpaired_electrons": {"r²SCAN+rVV10": 1.0, "RPBE": 1.0, "PBEsol": 1.0}, "bulk_metal_cohesive_energy_eV": {"r²SCAN+rVV10": 3.82, "RPBE": 2.46, "PBEsol": 3.73}, "clean_slab_in_r²SCAN+rVV10": {"work_function_eV": 5.57}, "other_runs": "Those of the lone adatom, the clean slab and the other references are in this pair's record of two atoms, and each smaller cluster's in its own.", "run_times": ["search for a cluster's structures on the learned potential PET-MAD-S v1.6.0 (67 atoms): 417 s on 8 vCPUs (AMD EPYC).", "search for a cluster's structures on the learned potential PET-OMat-S v1.0.0 (67 atoms): 161 s on 8 vCPUs (AMD EPYC).", "r²SCAN+rVV10 points of a first look at a cluster (first steps chosen on PET-MAD-S v1.6.0, corrected to them), in the DFT code, 9 runs (67 atoms): 120 to 518 s each on 8 vCPUs (AMD EPYC 9755, Intel Xeon).", "r²SCAN+rVV10 points of a first look at a cluster (first steps chosen on PET-OMat-S v1.0.0, corrected to them), in the DFT code, 6 runs (67 atoms): 118 to 262 s each on 8 vCPUs (AMD EPYC 9755, Intel Xeon).", "r²SCAN+rVV10 points that relax a cluster, with the search for lower states (first steps chosen on PET-OMat-S v1.0.0, corrected to them), in the DFT code, 2 runs (67 atoms): 851 to 1,742 s each on 16 vCPUs (AMD EPYC, AMD EPYC 9755).", "r²SCAN+rVV10 points that relax a cluster, with the search for lower states (first steps chosen on PET-MAD-S v1.6.0, corrected to them), in the DFT code (67 atoms): 1,165 s on 16 vCPUs (Intel Xeon 6975P-C).", "RPBE points that relax a cluster, with the search for lower states (first steps chosen on PET-OMat-S v1.0.0, corrected to them), in the DFT code, 2 runs (67 atoms): 317 to 631 s each on 16 vCPUs (AMD EPYC 9755, Intel Xeon).", "PBEsol points that relax a cluster, with the search for lower states (first steps chosen on PET-OMat-S v1.0.0, corrected to them), in the DFT code, 2 runs (67 atoms): 389 to 520 s each on 16 vCPUs (AMD EPYC 9755, Intel Xeon 6975P-C).", "r²SCAN+rVV10 single points of a cluster lifted off its slab, with the search for lower states, in the DFT code, 2 runs (3 atoms): 69 to 89 s each on 8 vCPUs (AMD EPYC 9755, Intel Xeon)."]}